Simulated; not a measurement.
{"formula": "Y3Pt4Sn4", "space_group": "Immm", "property": "Bader charges", "method": {"name": "r²SCAN, with Bader's analysis of the density", "program": "our DFT code", "known_error": "In our tests on over 100 crystals, our DFT code's and VASP's mean charges of an element differed by 0.01 e in the median, and by about 0.3 e at most, in perchlorates, where our DFT code's match a calculation with all the electrons."}, "notes": ["Sites are numbered by element in the order of the structure's list, and are given only where an element's atoms differ by 0.05 e or more.", "A Bader charge is not an oxidation state: in a salt it's usually smaller, and in an alloy it also counts how the atoms share the space.", "Our own script averages the atoms' charges, and gives any maximum of the density on a bond between two like atoms of a non-metal or metalloid to those atoms.", "Electrons between the atoms, as in an electride, count as an atom's unless the density has a maximum there.", "The values leave out spin–orbit coupling."], "caution": "The crystal's structure or ground state is in some doubt; see the notes after the results.", "values": {"mean_charges_e": {"Y": 1.76, "Pt": -1.3, "Sn": -0.02}, "charges_of_unlike_sites_e": {"Pt1": -1.06, "Pt2": -1.54, "Sn1": -0.39, "Sn2": 0.35}, "mean_basin_volumes_Å3": {"Y": 15.9, "Pt": 25.6, "Sn": 23.0}}, "structure": {"cell": {"a": 3.775, "b": 4.708, "c": 27.228}, "sites": [["Y", "2a", 0, 0, 0], ["Y", "4j", 0.5, 0, 0.353], ["Pt", "4i", 0, 0, 0.2647], ["Pt", "4j", 0.5, 0, 0.0942], ["Sn", "4i", 0, 0, 0.4482], ["Sn", "4j", 0.5, 0, 0.191]], "relaxed_in": "r²SCAN", "starting_structure": "a guess, made by putting other elements into a known structure and scaling its cell"}, "ground_state": {"method": "r²SCAN", "program": "our DFT code", "energy_above_hull_meV_per_atom": 175, "magnetic_order": "none"}, "notes_on_the_results": {"notes": ["The remaining notes are on the crystal's structure and ground state.", "The crystal's relaxation moved far from the starting structure."]}, "run_times": {"this_property": ["Our DFT code, r²SCAN single point with Bader charges (11 atoms, 392 k-points): 65 s on 4 vCPUs (Intel Xeon)."]}}